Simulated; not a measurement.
{"series": "Adsorption of CO2 on the bare nonpolar faces of hexagonal semiconductors", "what_changes": "the compound", "about": "These values are gathered from the members' own records, and the series may have further members that aren't given here. A pair of members is compared in the methods that have both. The methods disagree on it if two put it in opposite orders, each by more than any stated margin, and it's otherwise too close to tell if one is within that margin. Signs are counted likewise. A percentage is null where the mean size is within the margin. Agreement between methods doesn't show that they're right.", "quantities": [{"quantity": "adsorption energy, in eV", "methods_and_checks": ["Plane-wave PAW DFT, with one adsorbate in a periodic slab's cell. A learned potential proposed the poses, r²SCAN+rVV10 relaxed the best, and the other functionals took its lowest structure, which they relaxed again on metals and left as it was elsewhere, so another form may be lower in them. Each value is for the lowest structure found in which the adsorbate stays whole, counted from the clean slab and the free adsorbate, and is negative for binding. A member that reacted in every start, or in effect in its lowest structure, is missing. Reactions weren't searched for and no barrier was calculated, so a member with no remark on a lower product may be only metastable too. Members can also differ in their cell, as each one's coverage shows, and unlike surfaces in their slab's thickness and in how fully they're ended."], "members": [{"member": "bare AlN(10-10)", "note": "1.1 per nm²; C bonded to the surface's N at 1.38 Å; its class is unchecked against measurements", "r²SCAN+rVV10": -2.75, "rev-vdW-DF2": -2.51, "RPBE-D3": -2.19, "HSE06-D3": -2.78, "ωB97M-V": -2.79}, {"member": "bare GaN(10-10)", "note": "1.0 per nm²; C bonded to the surface's N at 1.39 Å; its class is unchecked against measurements", "r²SCAN+rVV10": -1.82, "rev-vdW-DF2": -1.59, "RPBE-D3": -1.29, "HSE06-D3": -1.84, "ωB97M-V": -1.89}, {"member": "bare wurtzite ZnO(10-10)", "note": "0.7 per nm²; C bonded to the surface's O at 1.37 Å", "r²SCAN+rVV10": -1.28, "rev-vdW-DF2": -1.03, "RPBE-D3": -0.8, "HSE06-D3": -1.3, "ωB97M-V": -1.38}], "agreement": {"margin": 0.05, "all methods": {"on_each_member's_sign": {"agree": 3, "disagree": 0}, "on_each_pair's_order": {"agree": 3, "disagree": 0}}, "rev-vdW-DF2 against r²SCAN+rVV10": {"on_each_member's_sign": {"agree": 3, "disagree": 0}, "on_each_pair's_order": {"agree": 3, "disagree": 0}, "mean_difference": 0.24, "mean_absolute_difference_as_percent_of_the_mean_size": 12.3, "mean_absolute_difference_in_changes_between_members_as_percent_of_their_mean_size": 1.4}, "RPBE-D3 against r²SCAN+rVV10": {"on_each_member's_sign": {"agree": 3, "disagree": 0}, "on_each_pair's_order": {"agree": 3, "disagree": 0}, "mean_difference": 0.523, "mean_absolute_difference_as_percent_of_the_mean_size": 26.8, "mean_absolute_difference_in_changes_between_members_as_percent_of_their_mean_size": 5.4}, "HSE06-D3 against r²SCAN+rVV10": {"on_each_member's_sign": {"agree": 3, "disagree": 0}, "on_each_pair's_order": {"agree": 3, "disagree": 0}, "mean_difference": -0.0233, "mean_absolute_difference_as_percent_of_the_mean_size": 1.2, "mean_absolute_difference_in_changes_between_members_as_percent_of_their_mean_size": 0.7}, "ωB97M-V against r²SCAN+rVV10": {"on_each_member's_sign": {"agree": 3, "disagree": 0}, "on_each_pair's_order": {"agree": 3, "disagree": 0}, "mean_difference": -0.07, "mean_absolute_difference_as_percent_of_the_mean_size": 3.6, "mean_absolute_difference_in_changes_between_members_as_percent_of_their_mean_size": 4.1}}}]}